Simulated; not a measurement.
{"formula": "Nb10Mo", "space_group": "C2/m", "property": "orbital make-up of the electronic states", "method": {"name": "r²SCAN, with Löwdin's projections of the states", "program": "our DFT code", "known_error": "In our tests on 61 crystals, our DFT code and VASP agreed within 0.05 eV on a centre and 1 point on a share nine times in ten, but another choice of orbitals often changes a share by 10 to 60% of itself, and typically moves a centre by 0.1 eV, or by 0.3 for an early metal's d and 0.7 for a metal's p."}, "notes": ["Our DFT code projects the states on free atoms' orbitals, made orthogonal by Löwdin's method, and our own script averages over energy, so counts and shares are approximate.", "A shell's centre is the mean energy of the middle 80% of its filled states, over all its element's atoms, and its marks are the means around their 10% and 90% points. Its count includes its share of the bonds, so a formally empty shell has one too.", "Energies are from the Fermi level, and states are counted down to −17 eV. A shell may have gaps between its marks, so its centre is a mean and needn't be a level. Weight in a distant band can pull a mark far out, and the centre too.", "Densities of states are of both spins, and are converged to about 5%, except beside narrow peaks and in dips. Those at the Fermi level are averaged over about 0.1 eV, so beside a steep edge they take in its tail.", "The rest of the states lies in shells that aren't named, such as most elements' outer s, or in no orbital, as between the atoms. Most metals' empty p shells aren't projected on, so their neighbours' counts and shares take in part of that weight."], "structure": {"cell": {"a": 13.439, "b": 4.707, "c": 7.079, "beta": 119.21}, "sites": [["Nb", "4i", 0.0896, 0, 0.4439], ["Nb", "4i", 0.1792, 0, 0.9113], ["Nb", "4i", 0.2741, 0, 0.3651], ["Nb", "4i", 0.3661, 0, 0.8213], ["Nb", "4i", 0.4525, 0, 0.273], ["Mo", "2a", 0, 0, 0]], "relaxed_in": "r²SCAN", "starting_structure": "a guess, made by putting other elements into another crystal's structure, and relaxing or resizing it with learned potentials"}, "values": {"filled_shells": {"Nb 4d": {"electrons_per_atom": 4.2, "centre_eV": -1.7, "lower_mark_eV": -3.3, "upper_mark_eV": -0.3}, "Mo 4d": {"electrons_per_atom": 5.3, "centre_eV": -1.87, "lower_mark_eV": -3.4, "upper_mark_eV": -0.4}}, "states_at_the_fermi_level_per_eV_per_atom": 1.22, "mean_states_per_eV_per_atom_in_ranges_from_the_fermi_level": {"−1.5 to 0 eV": 1.43, "−0.3 to 0 eV": 1.54, "0 to 0.3 eV": 1.02, "0 to 1.5 eV": 0.61}, "shares_at_the_fermi_level_percent": {"Nb 4d": 80, "Mo 4d": 6, "the rest": 14}, "states_at_the_fermi_level_per_eV_per_atom_of_its_element": {"Nb 4d": 1.08, "Mo 4d": 0.75}}, "ground_state": {"method": "r²SCAN", "program": "our DFT code", "energy_above_hull_meV_per_atom": 5, "magnetic_order": "none"}, "notes_on_the_results": {"notes": ["Within 1.5 eV of the Fermi level the density of states, per eV and atom and averaged over about 0.1 eV, is highest (1.84) at the lower end of that range. Within 1.5 eV of the Fermi level it is lowest (0.43) at +1.00 eV."]}, "run_times": {"this_property": ["Our DFT code, r²SCAN single point with density of states (11 atoms, 384 k-points, 2,475-point k-mesh for the density of states): 64 s on 16 vCPUs (AMD EPYC)."]}}